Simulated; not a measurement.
{"film": "amorphous In–Ga–Zn oxide (In:Ga:Zn = 1:4:1)", "defect": "one H in an oxygen vacancy", "series": "Single H atoms in oxygen vacancies in amorphous In–Ga–Zn oxide (In:Ga:Zn = 1:4:1), from site to site", "method": "Plane-wave PAW DFT in our DFT code, at the one k-point (¼, ¼, ¼) and at the film's own fixed lattice. r²SCAN found the structures, with the middle of a smooth cutoff at 330 eV in the searches and then at 540 eV. HSE06, DD-PBE0 and HISS are single points at those structures, at 510 eV. DD-PBE0 has 1/ε∞ = 0.294 of exact exchange, by the film's calculated ε∞, and HISS is a double range-separated hybrid. An even number of electrons was relaxed without spin, and then tested for a lower magnetic state in r²SCAN, but in the hybrids only at saddles with a narrow gap. \"HSE06, relaxed\" is no single point, but has each structure converged again in HSE06. At each charge DFT relaxed starting structures about the site, and for a full shell that stayed there a learned potential proposed more. The lowest form at the site was taken, which needn't be the lowest in the cell. Where hops were searched, it then settled, step by step, into any lower minimum that it reaches with its electrons kept, either over less than 0.2 eV or, if that minimum is no hop away, by a way no higher than its lowest hop. Values are for the settled form unless they say otherwise. Only forms with the H on metal were searched, and a hydroxyl beside trapped electrons may lie lower. Further electrons count as the defect's if a metal within 4.2 Å of the H has a good share of them, so their trap may be a new bond beside it. Some starts at −1 moved metals or an O by 1 to 3 Å to make room for one, and how fast such a form arises is unknown. The learned potential followed up only the first round of those starts, and only where that gave a new or lower form. A hop moves an O or H by over 1.5 Å to another site, or changes what an H is bonded to. It keeps any trapped electrons at every minimum and saddle on its way, and in r²SCAN has a barrier back of at least 0.15 eV. Its barrier is r²SCAN's highest saddle over the start, with no zero-point energy or correction for images. Where it has several, those within 0.1 eV of that one were tested too, and some lower ones, as where its prefactor is large. Its rate adds the waiting time over any of them that lengthens the wait by a quarter or more in some method. An untested one may still be the slowest. A rate is along that one way, and counts no time in any minimum but the start. A hop's end may fall further. A single hop may be undone, so these aren't the activation energies of diffusion. Climbing-image nudged elastic bands (NEBs) ran towards the likeliest neighbouring minima. A saddle was sought at each hump, and any that converged was relaxed down both sides, until saddles, or NEBs with no hump, joined the two ends, or a few rounds had run. The lowest hops found are given, with each sort of end in turn. Rates are from harmonic transition-state theory with quantum modes and no thermal expansion, times Skodje and Truhlar's tunnelling factor for a parabolic barrier. A prefactor is one saddle's rate divided by exp(−barrier/kT), so it includes the zero-point energy, which the barrier leaves out. Every method's rate has r²SCAN's prefactor, in which any other mode within 15 cm⁻¹ of zero counts as 15. The modes are the whole cell's, at the lower cutoff. Structures and charges are r²SCAN's. In, Ga and Zn count as bonded to O within 2.65, 2.35 and 2.5 Å, and to H within 2.45, 2.2 and 2.25. A bond to O is broken or made if it passes that by 0.15 Å on both sides. Coordinates are in Å from the O, the vacant site, the H or the middle of two H.", "film's_making": "The film is modelled by 8 cubic, periodic and stoichiometric cells of 174 atoms, with no surface and no hydrogen of their own. A learned potential cooled each from a melt, at 10 K/ps from 1,900 to 700 K, at no pressure. r²SCAN relaxed the cells to zero pressure, though a cube keeps a shear stress of about 1 GPa, and aged them: it put a vacancy (neutral, and +2) or a proton at each O, or a hydride beside each metal atom, relaxed, undid that and relaxed again, and kept any form that was over 0.04 eV lower with no O–O or metal–metal bond. A wider search can still find lower ones. A sputtered or ALD film isn't made so, and its structure may differ.", "known_errors": "At 34 sites r²SCAN's search was repeated with twice the effort and another seed. Of their 50 lowest barriers, 37 stayed within 0.05 eV. The rest moved by a median of 24%, and three several-fold, mostly as the defect began in another form. At the full cutoff and with opposite finite differences, 12 hops' r²SCAN prefactors moved by 0.08 of a decade (root mean square; 20%), but the harmonic approximation itself wasn't tested. Converged again in cells eight times as large, in r²SCAN at the lower cutoff, 61 barriers moved by 0.10 eV (root mean square; 12% of their mean), and most where the defect rearranges the film widely. Nine more had saddles whose filled level lay over r²SCAN's conduction edge or within 0.3 eV of it, and at least four of those ionised. Even with their electrons kept at the defect, the nine fell by 25% on average (17% in HSE06 at those structures), and two by over 75%. At the same structures, 31 r²SCAN barriers differed in VASP by 0.05 eV (root mean square; 6%). Against the RPA at the same structures, 36 barriers of defects with H were on average 12% lower in r²SCAN, and 7 to 8% in HSE06 and DD-PBE0, while HISS's scattered by 12%. For 24 of bare vacancies, the root mean square difference was 5% in HSE06 and DD-PBE0, 10% in r²SCAN and 14% in HISS.", "lab_check": "We found no measured barrier or rate that is known to be this defect's, so these values are unchecked. Models of films' anneals and transistors' drift that were built on like calculations have missed their tests against measurements.", "cell": {"atoms": "In12 Ga48 Zn12 O102", "side_Å": 12.95, "film's_density_g/cm³": 5.53}, "site": "cell 3, site 134 (InGaZn), an O that was chosen at random, apart from its cell's others", "charges": [{"charge": "+1", "start": {"vacant_O_site_in_the_perfect_film": {"its_metals_(and_how_many_O_each_has)": "Ga at 1.91 Å (5 O), Zn at 1.92 Å (4 O), In at 2.44 Å (6 O)", "Bader_charge_e": -1.29, "electron's_potential_energy_over_the_mean_at_O_eV": 0.58}, "hydrogen_is": "H on metal", "hydrogen": [{"nearest_O_Å": 2.557, "its_metals": "Ga at 1.70 Å (4 O), Zn at 1.84 Å (3 O)", "Bader_charge_e": -0.46}]}, "search": "50 relaxations at neighbouring places, 32 NEBs and 50 saddles", "ionising": "It can give electrons to the conduction band, as it becomes a hydroxyl. In r²SCAN the lowest such way found has its top 1.62 eV over the start. That is only an upper bound, and has no rate, since the band lies well over its true edge at this k-point.", "hops": [{"hop": "H moves among the metals", "saddles_on_the_way": 3, "at_the_highest": "a rearrangement on the way", "H_moves_Å": [1.9], "film's_change": {"furthest_move": "O by 1.17 Å", "move_over_0.5_Å": "5 O, 3 Ga and 1 Zn", "bonds_broken": "5 Ga–O and 2 Zn–O", "bonds_made": "4 Ga–O and 2 Zn–O"}, "saddle": {"its_unstable_mode_moves_most": "O", "hydrogen": [{"nearest_O_Å": 2.689, "its_metals": "In at 1.80 Å (4 O)", "Bader_charge_e": -0.43}], "moving_O's_metals": "Ga at 1.83 Å (4 O), Ga at 1.90 Å (4 O)", "atoms_within_3.5_Å_of_the_moving_O_xyz": "O 0.00 0.00 0.00; Ga 0.47 -0.67 -1.64; Ga -1.59 1.03 -0.11; Ga -1.32 -1.43 1.42; Ga 1.20 2.02 0.76; O -0.48 2.55 0.14; O -2.13 0.23 1.51; O 0.30 -2.40 1.17; O -1.19 -1.08 -2.32; O 1.16 0.71 -2.63; O 2.91 -1.01 -0.24; H 0.40 -0.02 3.15; O -2.46 1.32 -1.69; O 2.50 2.04 -0.59; O 2.52 1.11 1.81; Zn 2.31 -2.05 1.26; O 1.45 -2.10 -2.32", "imaginary_wavenumber_cm⁻¹": 114}, "end": {"hydrogen_is": "H on metal", "hydrogen": [{"nearest_O_Å": 2.695, "its_metals": "In at 1.79 Å (4 O)", "Bader_charge_e": -0.41}]}, "end_over_the_start_eV": {"r²SCAN": 0.13, "HSE06": 0.17, "DD-PBE0": 0.19, "HISS": 0.25, "HSE06, relaxed": 0.17}, "barrier_eV": {"r²SCAN": 0.44, "HSE06": 0.44, "DD-PBE0": 0.44, "HISS": 0.45, "HSE06, relaxed": 0.43}, "barrier's_range_across_methods": {"eV": 0.02, "percent_of_their_mean": 5}, "zero-point_change_eV": -0.02, "other_saddles_that_slow_it": [{"over_r²SCAN's_highest_eV": {"r²SCAN": -0.05, "HSE06": -0.03, "DD-PBE0": -0.02, "HISS": 0.04}, "imaginary_wavenumber_cm⁻¹": 205, "zero-point_change_eV": -0.08, "prefactor_THz": {"100 °C": 32.0, "250 °C": 20.0, "400 °C": 16.0}}], "rates": {"100 °C": {"prefactor_THz": 17.0, "log10_of_the_rate_per_second": {"r²SCAN": 7.2, "HSE06": 7.2, "DD-PBE0": 7.1, "HISS": 6.7, "HSE06, relaxed": 7.4}, "range_in_decades": 0.6, "H's_rate_over_D's": 1.1}, "250 °C": {"prefactor_THz": 17.0, "log10_of_the_rate_per_second": {"r²SCAN": 8.8, "HSE06": 8.8, "DD-PBE0": 8.8, "HISS": 8.4, "HSE06, relaxed": 8.9}, "range_in_decades": 0.5, "H's_rate_over_D's": 1.1}, "400 °C": {"prefactor_THz": 16.0, "log10_of_the_rate_per_second": {"r²SCAN": 9.7, "HSE06": 9.7, "DD-PBE0": 9.7, "HISS": 9.4, "HSE06, relaxed": 9.8}, "range_in_decades": 0.4, "H's_rate_over_D's": 1.1}}, "notes": ["Its rates, and H's over D's (in r²SCAN), count the other saddle given too, while the barrier and the prefactor beside them are those of r²SCAN's highest alone. A height over it is from single points at both saddles, as the search left them, with spin tested only at a narrow gap. Relaxed HSE06 takes HSE06's."]}, {"hop": "from H on metal to a hydroxyl", "saddles_on_the_way": 3, "H_moves_Å": [4.29], "film's_change": {"furthest_move": "O by 0.86 Å", "move_over_0.5_Å": "3 O, 2 Ga and 1 Zn", "bonds_broken": "1 In–O, 1 Ga–O and 2 Zn–O", "bonds_made": "1 Ga–O and 1 Zn–O"}, "saddle": {"its_unstable_mode_moves_most": "H", "hydrogen": [{"nearest_O_Å": 1.549, "its_metals": "In at 1.78 Å (4 O)", "Bader_charge_e": -0.07}], "atoms_within_3.5_Å_of_the_moving_H_xyz": "H 0.00 0.00 0.00; O -0.62 -1.14 0.84; In 1.32 0.97 -0.70; Zn -2.30 -0.13 0.32; Ga -0.31 -0.91 2.63; In -0.82 -2.47 -1.12; O 2.35 -0.91 -1.50; O -2.37 -1.11 -1.35; O -2.27 1.70 0.95; O 0.78 2.88 0.30; Ga -1.00 3.00 0.68; O 0.23 0.79 3.17", "imaginary_wavenumber_cm⁻¹": 622}, "end": {"hydrogen_is": "a hydroxyl", "hydrogen": [{"nearest_O_Å": 0.983, "next_O_Å": 3.01, "between_those_O_Å": 3.83, "nearest_O's_metals": "Ga at 1.86 Å (4 O), Zn at 2.09 Å (4 O)", "Bader_charge_e": 0.51}], "trapped_electrons": {"of_the_highest_filled_level": "In with 4 O has 32% (and gains 0.98 e)"}}, "end_over_the_start_eV": {"r²SCAN": 0.43, "HSE06": 0.35, "DD-PBE0": 0.37, "HISS": 0.44, "HSE06, relaxed": 0.35}, "barrier_eV": {"r²SCAN": 1.21, "HSE06": 1.25, "DD-PBE0": 1.27, "HISS": 1.32, "HSE06, relaxed": 1.25}, "barrier's_range_across_methods": {"eV": 0.11, "percent_of_their_mean": 9}, "zero-point_change_eV": -0.05, "rates": {"100 °C": {"prefactor_THz": 62.0, "log10_of_the_rate_per_second": {"r²SCAN": -2.6, "HSE06": -3.1, "DD-PBE0": -3.4, "HISS": -4.0, "HSE06, relaxed": -3.1}, "range_in_decades": 1.5, "H's_rate_over_D's": 1.8}, "250 °C": {"prefactor_THz": 46.0, "log10_of_the_rate_per_second": {"r²SCAN": 2.0, "HSE06": 1.6, "DD-PBE0": 1.4, "HISS": 0.9, "HSE06, relaxed": 1.6}, "range_in_decades": 1.0, "H's_rate_over_D's": 1.6}, "400 °C": {"prefactor_THz": 40.0, "log10_of_the_rate_per_second": {"r²SCAN": 4.5, "HSE06": 4.3, "DD-PBE0": 4.1, "HISS": 3.7, "HSE06, relaxed": 4.2}, "range_in_decades": 0.8, "H's_rate_over_D's": 1.5}}}, {"hop": "from H on metal to a hydroxyl", "saddles_on_the_way": 2, "H_moves_Å": [2.48], "film's_change": {"furthest_move": "Ga by 0.76 Å", "move_over_0.5_Å": "1 Ga, 1 O and 1 Zn", "bonds_broken": "1 Ga–O and 1 Zn–O", "bonds_made": "1 Ga–O"}, "saddle": {"its_unstable_mode_moves_most": "H", "hydrogen": [{"nearest_O_Å": 1.347, "next_O_Å": 2.82, "between_those_O_Å": 3.09, "nearest_O's_metals": "Ga at 1.88 Å (4 O), Zn at 2.03 Å (4 O), Zn at 2.08 Å (5 O)", "its_metals": "Zn at 1.68 Å (3 O)", "Bader_charge_e": 0.06}], "atoms_within_3.5_Å_of_the_moving_H_xyz": "H 0.00 0.00 0.00; O 0.29 0.93 0.93; Zn -0.95 -1.25 -0.61; Ga 0.88 -0.51 1.97; Zn 1.17 1.98 -0.58; O -0.37 -1.84 2.11; Zn -1.31 1.77 1.98; O -2.75 -1.39 0.14; Ga 2.04 -0.55 -2.28; O 2.62 -0.89 1.52; O -2.44 2.05 0.45; O -0.08 2.42 -2.12; O 2.61 1.09 -1.58; O -1.96 -0.14 -2.60; O 0.52 -0.24 -3.29; Ga -0.77 1.14 -3.19; Zn -3.46 0.49 0.03", "imaginary_wavenumber_cm⁻¹": 1100}, "end": {"hydrogen_is": "a hydroxyl", "hydrogen": [{"nearest_O_Å": 0.976, "next_O_Å": 2.48, "between_those_O_Å": 2.85, "nearest_O's_metals": "Ga at 1.94 Å (4 O), Zn at 2.18 Å (5 O), Zn at 2.18 Å (4 O)", "Bader_charge_e": 0.54}], "trapped_electrons": {"of_the_highest_filled_level": "Zn with 2 O has 26% (and gains 0.70 e), Ga with 4 O has 15% (and gains 0.42 e)", "closest_of_those_metals": "Zn–Ga at 2.95 Å, against 3.32 in the perfect film"}}, "end_over_the_start_eV": {"r²SCAN": 0.98, "HSE06": 1.0, "DD-PBE0": 1.06, "HISS": 1.21, "HSE06, relaxed": 1.0}, "barrier_eV": {"r²SCAN": 1.42, "HSE06": 1.54, "DD-PBE0": 1.61, "HISS": 1.74, "HSE06, relaxed": 1.54}, "barrier's_range_across_methods": {"eV": 0.32, "percent_of_their_mean": 21}, "zero-point_change_eV": -0.06, "rates": {"100 °C": {"prefactor_THz": 150.0, "log10_of_the_rate_per_second": {"r²SCAN": -5.0, "HSE06": -6.7, "DD-PBE0": -7.6, "HISS": -9.4, "HSE06, relaxed": -6.6}, "range_in_decades": 4.4, "H's_rate_over_D's": 2.8}, "250 °C": {"prefactor_THz": 70.0, "log10_of_the_rate_per_second": {"r²SCAN": 0.2, "HSE06": -1.0, "DD-PBE0": -1.7, "HISS": -2.9, "HSE06, relaxed": -1.0}, "range_in_decades": 3.1, "H's_rate_over_D's": 1.9}, "400 °C": {"prefactor_THz": 51.0, "log10_of_the_rate_per_second": {"r²SCAN": 3.1, "HSE06": 2.1, "DD-PBE0": 1.7, "HISS": 0.7, "HSE06, relaxed": 2.2}, "range_in_decades": 2.4, "H's_rate_over_D's": 1.7}}}]}], "note_on_the_runs": "A run of rough relaxations has up to four, with the time of all and the steps of the longest.", "run_times": ["rough r²SCAN relaxations of a search, in our DFT code, 18 runs (174 atoms): 524 to 1,568 s each on 4 vCPUs (AMD EPYC, Intel Xeon).", "rough r²SCAN bands, with their saddles and descents, in our DFT code, 17 runs (174 atoms): 621 to 4,236 s each on 8 vCPUs (AMD EPYC, Intel Xeon).", "rough r²SCAN bands, with their saddles and descents, in our DFT code, 15 runs (174 atoms): 585 to 4,181 s each on 4 vCPUs (AMD EPYC, Intel Xeon).", "r²SCAN saddle search and single point, in our DFT code, 4 runs (174 atoms): 395 to 782 s each on 8 vCPUs (Intel Xeon).", "single points in HSE06, DD-PBE0, HISS, with the search for lower states, in our DFT code, 6 runs (174 atoms): 42 to 63 s each on one H100.", "HSE06 saddle search and single point, in our DFT code, 3 runs (174 atoms): 29 to 32 s each on one H100.", "r²SCAN relaxation and single point, in our DFT code, 3 runs (174 atoms): 369 to 771 s each on 8 vCPUs (Intel Xeon).", "HSE06 relaxation and single point, in our DFT code, 3 runs (174 atoms): 29 to 32 s each on one H100.", "the whole cell's rough r²SCAN force constants, by finite differences, in our DFT code, 5 runs (174 atoms): 190 to 232 s each on one H100.", "single points in r²SCAN, HSE06, DD-PBE0, HISS, with the search for lower states, in our DFT code, 2 runs (174 atoms): 50 to 53 s each on one H100."]}